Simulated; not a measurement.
{"reaction": "WF6 + HOSiH2OSiH2OH → W(OSiH2OSiH2OH)F5 + HF", "site": "HOSiH2OSiH2OH stands for a pair of neighbouring silanols. The surface is silica.", "what": "Exchange. It breaks W–F and H–O, and makes W–O and H–F.", "about": "In area-selective deposition, unwanted growth often starts at a few sites or flaws of the surface that should stay bare. This is one first reaction at such a site, of a precursor, a fragment of one, an inhibitor, a co-reactant or a by-product. The second reactant is a small molecule that stands for one site of a surface, and its other groups only cap the bonds that would go on into the solid. It's free in the gas, so it lacks the solid's stiffness, crowding and neighbouring sites, and a cap that bends round and binds can set a value or a trend. Each molecule is taken as a monomer, though some dimerise, as many of Al's do. The entropies and rates are those of two free molecules, so they don't give a chance of sticking to a surface. The reaction was listed by rule, so the same pair may react faster in another way, and its molecules may never have been made. A complex may be held by a cap, and needn't be the lowest. Formulas show which atoms were joined at the start, and no multiple bonds.", "method": {"program": "PySCF 2.15.1, in Gaussian basis sets with density fitting. Elements beyond Kr have scalar-relativistic core potentials, and lighter ones no relativity.", "search": "The learned potential OrbMol-v2 searched each molecule's shapes, conformers and spins. It sought the path from random guesses with the bonds half made, and by drawing the free molecules together, and followed each saddle down on both sides. Isomers of one complex are taken to interconvert freely.", "structures": "The lowest few forms of each molecule and the lowest path's saddles were relaxed in ωB97X-D3(BJ), in def2-TZVP with def2-SVP on C and H. So were that path's intermediates, and the reactants' complex and the deepest one where the potential binds them by over 34 kJ/mol, in one whole spin. That functional also gave the harmonic vibrations (by finite differences), the dipoles, the Mayer bond orders and the Hirshfeld charges, whose free atoms are spherical, spin-restricted Hartree–Fock ones.", "energies": "Single points on those structures in def2-TZVPD, with no counterpoise correction. ωB97M-V is the main method, and each molecule has the spin that is lowest in it. Open shells are unrestricted, and so is a singlet saddle, pair's complex or molecule with a partly filled d shell, where ωB97X-D3(BJ) finds that lower. Those states were tested for stability only in that functional, from which the others start. The d⁰ molecules of Cr, Ru and Os were tested too, unless a doubt says otherwise, but are taken as open shells only where all four functionals prefer that by 8 kJ/mol or more, since exact exchange favours it. Other singlet molecules are restricted and untested. r²SCAN has no exact exchange, and usually puts barriers too low. Spin–orbit coupling is left out, but for the levels of free O, OH and halogen atoms, which are from separate first-order PBE0 runs in our DFT code.", "thermal_terms": "Ideal gases at 1 bar, of rigid rotors with unscaled harmonic vibrations, each in one conformer. The entropy of modes under about 100 cm⁻¹ is damped by Grimme's formula. All the methods share these terms.", "rates": "Transition-state theory from the free reactants over each saddle, with Eckart's tunnelling. That is in series with their meeting, as hard spheres 5 Å across, and with the products' parting, by detailed balance with such a meeting (or for a single product, with its falling apart at kT/h). They're forward rates, in the limit of high pressure, with any complex in a steady state. An error of 10 kJ/mol changes one eightfold at 300 °C. The shared entropies' error can be tenfold too, and isn't in the spread."}, "known_errors": ["Against measurements on small molecules, ωB97M-V missed three of our five marks. Its reaction enthalpies are off by 7 kJ/mol on average (8%) in 27 cases with no transition metal, which passed, and by 20 (24%) in 14 with one, which missed. Its 16 rates of abstraction are off threefold on average, which passed. Its 12 other rates are off twentyfold, and their changes between like cases by 106%, which missed. The worst are its only two of transition metals: Ti(NMe2)4 with NH3 is ten million times too slow, for no known reason, and Fe(CO)4 with H2, which changes spin, 20,000 times too fast. Its 20 activation energies are off by 7 kJ/mol (42%), which missed. In that order CCSD(T), which lacks that Ti case, is off by 6%, 16%, elevenfold, eightfold and 21%. Four more cases have no calculated rate. Nearly all the rates are of silanes and germanes, and none is of Mo, W, Ru, Rh or Ir, nor of an exchange between centres, a silylation, an addition to an oxo or a transfer of O.", "In 47 random cases with a rate, most of them small, a separate search from other random starts gave one over ten times higher in 1 (2%), by 300,000 times, and over ten times lower in 2.", "DFT refines only the potential's lowest saddle for a stage, unless that fails. ", "No site's model was checked against a measurement on a surface. So a small difference between two sites may be chance."], "molecules": {"WF6": {"spin": "singlet", "reacting_bonds": ["W–F 1.84 Å, order 1.09"], "charges_e": ["W +0.99"], "dipole_D": 0.0, "symmetry_number": 24}, "HOSiH2OSiH2OH": {"spin": "singlet", "reacting_bonds": ["H–O 0.97 Å, order 0.93"], "dipole_D": 2.44, "symmetry_number": 1}, "W(OSiH2OSiH2OH)F5": {"spin": "singlet", "reacting_bonds": ["W–O 1.82 Å, order 1.29"], "charges_e": ["W +0.97"], "dipole_D": 2.7, "symmetry_number": 1}, "HF": {"spin": "singlet", "reacting_bonds": ["H–F 0.93 Å, order 0.97"], "dipole_D": 1.9, "symmetry_number": 1}}, "reaction_enthalpy_at_298_K_kJ_mol": {"ωB97M-V": -19.5, "PW6B95-D3(BJ)": -26.9, "PBE0-D3(BJ)": -25.3, "r²SCAN-D4": -14.8, "range": "12.1 kJ/mol, 56% of their mean size", "signs": "agree"}, "of_which_zero_point_kJ_mol": -5.4, "reaction_entropy_at_298_K_J_mol_K": -15.3, "ωB97M-V_reaction_free_energy_at_1_bar_kJ_mol": {"100 °C": -13.0, "200 °C": -10.4, "300 °C": -7.7, "400 °C": -5.0}, "paths": [{"whole_spin": "singlet", "tries": 200, "path": "The lowest found. A lower one may exist.", "stages": [{"saddle_between": "the reactants' complex and the products' complex, by descents on the potential, whose saddle is like this one", "imaginary_mode_cm-1": "361i", "enthalpy_over_the_free_reactants_at_298_K_kJ_mol": {"ωB97M-V": 48.4, "PW6B95-D3(BJ)": 45.4, "PBE0-D3(BJ)": 48.6, "r²SCAN-D4": 40.2, "range": "8.4 kJ/mol, 18% of their mean size", "signs": "agree"}, "of_which_zero_point_kJ_mol": -1.1, "entropy_at_298_K_J_mol_K": -180.9, "parting": ["W–F 2.21 Å, order 0.47", "H–O 1.28 Å, order 0.33"], "forming": ["W–O 2.00 Å, order 0.82", "H–F 1.07 Å, order 0.60"], "charge_on_the_first_reactants_atoms_e": -0.02, "structure_Å": "W 0.00 0.00 0.00; F 0.29 -1.82 -0.04; F -0.22 -0.45 1.77; F -0.40 1.63 0.89; F -1.75 -0.30 -0.46; F 1.81 0.27 0.11; F 0.45 -0.63 -2.07; O 0.23 4.35 1.90; H -0.29 3.57 2.15; Si 1.51 4.09 0.91; H 2.33 2.94 1.38; H 2.28 5.35 0.88; O 1.04 3.76 -0.63; Si -0.15 3.07 -1.47; H -0.01 3.40 -2.90; H -1.49 3.40 -0.93; O 0.01 1.40 -1.43; H 0.31 0.43 -2.22"}], "lowest_complexes_found": [{"what": "the products' complex", "enthalpy_over_the_free_reactants_at_298_K_kJ_mol": {"ωB97M-V": -51.4, "PW6B95-D3(BJ)": -57.3, "PBE0-D3(BJ)": -56.5, "r²SCAN-D4": -49.4, "range": "7.9 kJ/mol, 15% of their mean size", "signs": "agree"}, "entropy_at_298_K_J_mol_K": -154.7, "parting": ["W–F 4.05 Å, order 0.03", "H–O 3.17 Å, order 0.00"], "forming": ["W–O 1.81 Å, order 1.30", "H–F 0.95 Å, order 0.89"], "charge_on_the_first_reactants_atoms_e": -0.16}]}], "rates": {"°C": [100, 200, 300, 400], "log10_rate_constant_cm3_per_molecule_and_s": {"ωB97M-V": [-22.7, -21.2, -20.2, -19.5], "PW6B95-D3(BJ)": [-22.3, -20.9, -19.9, -19.3], "PBE0-D3(BJ)": [-22.7, -21.2, -20.2, -19.5], "r²SCAN-D4": [-21.6, -20.3, -19.5, -18.9], "range": [1.1, 0.9, 0.7, 0.6]}, "ωB97M-V_log10_chance_per_collision": [-13.1, -11.7, -10.7, -10.0], "ωB97M-V_limited_at_300_°C_by": "a saddle", "ωB97M-V_tunnelling_factor_at_the_highest_saddle": [1.1, 1.1, 1.0, 1.0]}, "doubts": ["Some of these results are doubtful; see the notes after them."], "notes_on_the_results": {"doubts": ["The proton passes straight from the first OH. "]}, "run_times": ["search over shapes, conformers and spins, with the learned potential OrbMol-v2, 4 runs (2 to 16 atoms): 12 to 103 s each on 4 vCPUs (AMD EPYC, Intel Xeon).", "ωB97X-D3(BJ) relaxations and vibrations, and single points in four functionals, in PySCF, 2 runs (7 to 11 atoms): 267 to 278 s each on 8 vCPUs (AMD EPYC).", "ωB97X-D3(BJ) relaxations and vibrations, and single points in four functionals, in PySCF (16 atoms): 2,908 s on 16 vCPUs (AMD EPYC).", "ωB97X-D3(BJ) relaxations and vibrations, and single points in four functionals, in PySCF (2 atoms): 10 s on 4 vCPUs (AMD EPYC).", "search for a reaction's path, with the learned potential OrbMol-v2, 2 runs (18 atoms): 702 to 778 s each on 16 vCPUs (AMD EPYC).", "ωB97X-D3(BJ) saddle search and vibrations, and single points in four functionals, in PySCF (18 atoms): 1,453 s on 32 vCPUs (AMD EPYC).", "ωB97X-D3(BJ) relaxation of a complex, its vibrations, and single points in four functionals, in PySCF (18 atoms): 2,239 s on 32 vCPUs (Intel Xeon)."]}